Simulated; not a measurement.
{"material": "F-43m InSb(110) on Fd-3m MgAl₂O₄(110)", "family": "junctions of semiconductors and insulators", "design": {"substrate": "MgAl2O4", "film": "InSb", "fit": 1}, "method": "One abrupt interface between two stoichiometric slabs in vacuum, at 0 K, with the film strained to the substrate. Indices are on the axes of each space group's standard setting. Each crystal was relaxed beforehand in r²SCAN+rVV10 in VASP. The learned potential PET-MAD ranked its faces and endings, and with D3 chose the arrangement, and but for magnetic metals and some other magnets set the film's thinning and inner displacements and each slab's far face, which DFT holds as they are. r²SCAN+rVV10 in our DFT code (PAW, 480 eV, dipole correction) relaxed up to 6 Å on each side of the interface, and the same atoms of each slab alone, for up to three pairs of endings. The values are those of the pair with the highest work of separation less the cost of its two cuts, which is the potential's less what the bare slabs gain in DFT. Band edges are those of the unstrained bulk crystals in HSE06, plus any spin–orbit shift from r²SCAN in VASP, lined up by the atoms' potentials in each slab's middle, and followed to the interface along any field there.", "check_against_measurements": {"summary": "The valence offsets were compared with published measurements on 103 pairs, whatever face was measured, and the conduction offsets on 40, many of them derived from measured gaps. They were 0.91 and 0.93 eV off (root mean square). Half of the valence offsets were within 0.38 eV, but 19 missed by over 1 eV, and the worst by 3.9 eV. Sorted afterwards, those with a face that is said to be made neutral by a partly filled plane, or with a warning of a field, did no better than predicting no change, and those with a gap of over 6 eV were about 1.2 eV off. The work and the dipole are unchecked. About a fifth of the library was added after this comparison: most of its magnets, ordered alloys and semimetals, every crystal of over 24 atoms, and those with Pr, Nd or a noble gas.", "properties": {"valence offset": {"bar": "missed, with a mean error in a change of 0.92 eV, against a bar of 0.35 and 1.76 for predicting no change", "least_change_taken_as_resolved": "0.95 eV"}, "conduction offset": {"bar": "missed, with a mean error in a change of 0.70 eV, against a bar of 0.35 and 1.42 for predicting no change", "least_change_taken_as_resolved": "0.95 eV"}}}, "known_limit": "Our DFT code often warns that a k-mesh, which is shifted off Γ, lacks the crystal's symmetry. For 107 bulk crystals with that warning, the HSE06 gaps were within 0.1 eV of VASP's. Its effect on the slabs is untested.", "warnings": ["Nothing tests how far the two crystals would react in time, or whether this interface could be grown. Other faces, endings or oxygen contents can give very different values."], "caution": "Some of these results are doubtful; see the notes after them.", "substrate": {"formula": "MgAl2O4", "space_group": "Fd-3m", "lattice_lengths_A": [8.062, 8.062, 8.062], "face": "(110)", "cells_in_the_ending": 1, "outer_planes_before_relaxing": "AlO, O at 0.3 Å, Mg₂Al₂O₄ at 1.6 Å, Al₂O₂ at 2.9 Å (the cut goes through a plane of Al₂O₂, and leaves it partly filled, with AlO)", "on_the_relaxed_bare_face": "each element's outermost atom lies at a depth of 0.0 Å for O, 0.3 Å for Al and 1.2 Å for Mg", "hse06_gap_eV": 7.27, "r2scan_rvv10_gap_without_spin_orbit_coupling_eV": 6.22, "spin_orbit_coupling_included": false, "bare_ionisation_energy_eV": 8.0, "bare_electron_affinity_eV": 0.73}, "film": {"formula": "InSb", "space_group": "F-43m", "lattice_lengths_A": [6.528, 6.528, 6.528], "face": "(110)", "cells_in_the_ending": 1, "outer_planes_before_relaxing": "InSb, InSb at 2.3 Å", "on_the_relaxed_bare_face": "each element's outermost atom lies at a depth of 0.0 Å for Sb and 0.8 Å for In", "note": "The lattice lengths are the unstrained crystal's, and the bare levels the strained film's.", "hse06_gap_eV": 0.09, "r2scan_rvv10_gap_without_spin_orbit_coupling_eV": 0.09, "spin_orbit_coupling_included": true, "bare_ionisation_energy_eV": 4.62, "bare_electron_affinity_eV": 4.53}, "fit": "3 cells of InSb(110) on 2 of MgAl₂O₄(110), with [1-1-2] along [001], in 91.9 Å² and 256 atoms; the film is strained by +0.8% and +0.8% in the plane and −0.4% along its normal", "values": {"valence_offset_eV": 3.47, "conduction_offset_eV": -3.71, "work_of_separation_J_per_m2": 0.54, "shortest_distance_across_A": 2.17, "interface_dipole_eV": 0.09, "alignment": "straddling (type I), with the lower conduction edge in InSb and the higher valence edge in InSb"}, "standard_errors": {}, "definitions": {"valence_offset_eV": "The film's valence edge less the substrate's.", "conduction_offset_eV": "The film's conduction edge less the substrate's.", "work_of_separation_J_per_m2": "The energy to part the interface into two relaxed slabs, with the film still strained.", "shortest_distance_across_A": "The shortest distance between an atom of the substrate and one of the film.", "interface_dipole_eV": "How far joining raises the film's levels against the substrate's, from where a common vacuum level puts them."}, "search": ["the learned potential PET-MAD, with D3's dispersion, relaxed 32 placings, and has a work of separation of 0.51 J/m² for this one", "MgAl₂O₄ ends, before relaxing and in one cell of its face, in AlO, O at 0.3 Å, Mg₂Al₂O₄ at 1.6 Å, Al₂O₂ at 2.9 Å (the cut goes through a plane of Al₂O₂, and leaves it partly filled, with AlO)", "InSb ends, before relaxing and in one cell of its face, in InSb, InSb at 2.3 Å"], "other_endings": [], "bonding": "shortest distance across 2.17 Å (In–O, the film's atom first); contacts within 1.17 times their covalent radii and 0.7 Å of both atoms' shortest: In–O 2.2 per nm² at 2.17–2.30 Å, Sb–Al 1.1 per nm² at 2.66 Å", "structure": {"cell_A": [[0.0, 8.062, 0.0], [-11.401, 0.0, 0.0], [0.0, 0.0, 56.0]], "symbols": "O Al O Mg Mg Al Al O O O O O O Al Al O O Mg Mg Al Al O O O O O O Al Al O O Mg Mg Al Al O O O O O O Al Al O O Mg Mg Al Al O O O O O O Al Al O O Mg Mg Al Al O O O O O O Al Al O O Mg Mg Al Al O O O O O O Al Al O O Mg Mg Al Al O O O O O Al O O Al O Mg Mg Al Al O O O O O O Al Al O O Mg Mg Al Al O O O O O O Al Al O O Mg Mg Al Al O O O O O O Al Al O O Mg Mg Al Al O O O O O O Al Al O O Mg Mg Al Al O O O O O O Al Al O O Mg Mg Al Al O O O O O O Al Al O O Mg Mg Al Al O O O O O Al O In Sb In Sb In Sb In Sb In Sb In Sb In Sb In Sb In Sb In Sb In Sb In Sb In Sb In Sb In Sb In Sb In Sb In Sb In Sb In Sb In Sb In Sb In Sb In Sb In Sb In Sb In Sb In Sb In Sb In Sb", "substrate_atoms": 196, "positions_from_the_learned_potential_A": [[-2.0, 4.55, 6.7], [-2.69, 3.0, 7.03], [-2.77, 1.2, 6.9], [-2.75, 5.98, 7.9], [-5.92, 4.13, 7.95], [-4.13, 0.89, 8.18], [-1.53, 0.88, 8.32], [-1.49, 2.74, 8.36], [-1.32, 7.2, 8.22], [-4.22, 2.97, 7.96], [-4.3, 7.17, 8.11], [-2.92, 1.15, 9.52], [-5.63, 0.91, 9.24], [-11.34, 6.99, 9.39], [-2.83, 3.04, 9.67], [-2.84, 4.9, 9.65], [-5.7, 5.12, 9.62], [-5.69, 1.99, 10.9], [-2.85, 7.97, 11.01], [-1.41, 5.06, 10.94], [-4.28, 5.05, 10.93], [-4.44, 6.92, 10.93], [-4.14, 3.14, 10.96], [-1.24, 6.94, 10.95], [-1.56, 3.13, 11.01], [-0.0, 5.15, 12.21], [-2.85, 4.93, 12.21], [-2.85, 3.02, 12.37], [-0.0, 7.05, 12.37], [-5.7, 0.9, 12.52], [-2.85, 1.12, 12.52], [-2.85, 6.05, 13.79], [-0.0, 4.03, 13.79], [-4.28, 1.01, 13.79], [-1.43, 1.01, 13.79], [-1.58, 2.91, 13.79], [-1.27, 7.16, 13.79], [-4.12, 2.91, 13.79], [-4.43, 7.16, 13.79], [-2.85, 1.12, 15.06], [-0.0, 0.9, 15.06], [-5.7, 7.05, 15.22], [-2.85, 3.02, 15.22], [-2.85, 4.93, 15.37], [-0.0, 5.15, 15.37], [-0.0, 2.02, 16.64], [-2.85, 0.0, 16.64], [-1.43, 5.04, 16.64], [-4.28, 5.04, 16.64], [-4.43, 6.95, 16.64], [-4.12, 3.13, 16.64], [-1.27, 6.95, 16.64], [-1.58, 3.13, 16.64], [-5.7, 5.15, 17.91], [-2.85, 4.93, 17.91], [-2.85, 3.02, 18.07], [-5.7, 7.05, 18.07], [-0.0, 0.9, 18.22], [-2.85, 1.12, 18.22], [-2.85, 6.05, 19.49], [-5.7, 4.03, 19.49], [-4.28, 1.01, 19.49], [-1.43, 1.01, 19.49], [-1.58, 2.91, 19.49], [-1.27, 7.16, 19.49], [-4.12, 2.91, 19.49], [-4.43, 7.16, 19.49], [-2.85, 1.12, 20.77], [-5.7, 0.9, 20.77], [-5.7, 7.05, 20.92], [-2.85, 3.02, 20.92], [-2.85, 4.93, 21.07], [-5.7, 5.15, 21.07], [-5.7, 1.98, 22.4], [-2.85, 7.98, 22.28], [-1.41, 5.05, 22.35], [-4.27, 5.04, 22.35], [-4.46, 6.95, 22.36], [-4.14, 3.13, 22.34], [-1.26, 6.92, 22.31], [-1.58, 3.14, 22.3], [-5.7, 5.1, 23.66], [-2.85, 4.92, 23.62], [-2.82, 3.04, 23.69], [-5.69, 6.95, 23.91], [-5.71, 1.07, 24.23], [-2.92, 1.15, 23.77], [-2.72, 6.01, 25.3], [-5.69, 4.01, 25.23], [-4.12, 0.89, 25.11], [-1.5, 0.89, 24.94], [-1.45, 2.71, 25.04], [-1.31, 7.22, 25.04], [-4.06, 2.95, 25.26], [-4.33, 7.17, 25.13], [-2.77, 1.04, 26.38], [-2.63, 3.12, 26.41], [-1.87, 4.7, 26.46], [-7.7, 4.55, 6.7], [-8.39, 3.0, 7.03], [-8.47, 1.2, 6.9], [-8.45, 5.98, 7.9], [-0.22, 4.13, 7.95], [-9.83, 0.89, 8.18], [-7.24, 0.88, 8.32], [-7.19, 2.74, 8.36], [-7.02, 7.2, 8.22], [-9.93, 2.97, 7.96], [-10.0, 7.17, 8.11], [-8.62, 1.15, 9.52], [-11.33, 0.91, 9.24], [-5.64, 6.99, 9.39], [-8.53, 3.04, 9.67], [-8.54, 4.9, 9.65], [-11.4, 5.12, 9.62], [-11.39, 1.99, 10.9], [-8.55, 7.97, 11.01], [-7.11, 5.06, 10.94], [-9.98, 5.05, 10.93], [-10.14, 6.92, 10.93], [-9.84, 3.14, 10.96], [-6.94, 6.94, 10.95], [-7.26, 3.13, 11.01], [-5.7, 5.15, 12.21], [-8.55, 4.93, 12.21], [-8.55, 3.02, 12.37], [-5.7, 7.05, 12.37], [0.0, 0.9, 12.52], [-8.55, 1.12, 12.52], [-8.55, 6.05, 13.79], [-5.7, 4.03, 13.79], [-9.98, 1.01, 13.79], [-7.13, 1.01, 13.79], [-7.28, 2.91, 13.79], [-6.97, 7.16, 13.79], [-9.82, 2.91, 13.79], [-10.13, 7.16, 13.79], [-8.55, 1.12, 15.06], [-5.7, 0.9, 15.06], [0.0, 7.05, 15.22], [-8.55, 3.02, 15.22], [-8.55, 4.93, 15.37], [-5.7, 5.15, 15.37], [-5.7, 2.02, 16.64], [-8.55, 0.0, 16.64], [-7.13, 5.04, 16.64], [-9.98, 5.04, 16.64], [-10.13, 6.95, 16.64], [-9.82, 3.13, 16.64], [-6.97, 6.95, 16.64], [-7.28, 3.13, 16.64], [0.0, 5.15, 17.91], [-8.55, 4.93, 17.91], [-8.55, 3.02, 18.07], [0.0, 7.05, 18.07], [-5.7, 0.9, 18.22], [-8.55, 1.12, 18.22], [-8.55, 6.05, 19.49], [0.0, 4.03, 19.49], [-9.98, 1.01, 19.49], [-7.13, 1.01, 19.49], [-7.28, 2.91, 19.49], [-6.97, 7.16, 19.49], [-9.82, 2.91, 19.49], [-10.13, 7.16, 19.49], [-8.55, 1.12, 20.77], [0.0, 0.9, 20.77], [0.0, 7.05, 20.92], [-8.55, 3.02, 20.92], [-8.55, 4.93, 21.07], [0.0, 5.15, 21.07], [-11.4, 2.04, 22.34], [-8.55, 7.99, 22.3], [-7.13, 5.06, 22.34], [-9.99, 5.05, 22.34], [-10.14, 6.93, 22.31], [-9.82, 3.14, 22.28], [-6.94, 6.95, 22.36], [-7.26, 3.14, 22.34], [-11.4, 5.12, 23.66], [-8.58, 4.94, 23.6], [-8.58, 3.07, 23.67], [-11.38, 7.0, 23.82], [-11.38, 0.87, 23.89], [-8.49, 1.18, 23.78], [-8.62, 5.96, 25.3], [-0.12, 4.18, 25.43], [-9.9, 0.92, 24.98], [-7.29, 0.85, 25.09], [-7.4, 3.17, 25.23], [-7.08, 7.15, 25.1], [-10.01, 2.77, 24.99], [-10.01, 7.23, 25.05], [-8.51, 1.25, 26.39], [-8.82, 3.03, 26.3], [-9.63, 4.59, 26.65], [-9.73, 1.88, 48.49], [-7.05, 1.64, 49.3], [-10.03, 5.48, 46.82], [-10.98, 0.09, 46.74], [-10.0, 1.49, 44.47], [-7.16, 1.48, 44.47], [-10.0, 5.52, 42.17], [-10.96, 0.13, 42.17], [-10.0, 1.49, 39.87], [-7.16, 1.48, 39.87], [-10.0, 5.52, 37.58], [-10.96, 0.13, 37.58], [-10.0, 1.49, 35.28], [-7.16, 1.48, 35.28], [-10.0, 5.52, 32.98], [-10.96, 0.13, 32.98], [-10.23, 1.41, 30.55], [-7.38, 1.27, 30.88], [-9.72, 5.76, 28.47], [-10.92, 0.29, 28.05], [-2.13, 4.56, 48.49], [-10.85, 4.33, 49.3], [-2.43, 0.1, 46.82], [-3.38, 2.78, 46.74], [-2.4, 4.17, 44.47], [-10.96, 4.16, 44.47], [-2.4, 0.14, 42.17], [-3.36, 2.82, 42.17], [-2.4, 4.17, 39.87], [-10.96, 4.16, 39.87], [-2.4, 0.14, 37.58], [-3.36, 2.82, 37.58], [-2.4, 4.17, 35.28], [-10.96, 4.16, 35.28], [-2.4, 0.14, 32.98], [-3.36, 2.82, 32.98], [-2.27, 4.3, 30.83], [-10.85, 4.21, 30.62], [-2.26, 0.34, 28.5], [-3.52, 2.8, 28.89], [-5.93, 7.25, 48.49], [-3.25, 7.01, 49.3], [-6.23, 2.79, 46.82], [-7.18, 5.47, 46.74], [-6.2, 6.86, 44.47], [-3.36, 6.85, 44.47], [-6.2, 2.83, 42.17], [-7.16, 5.51, 42.17], [-6.2, 6.86, 39.87], [-3.36, 6.85, 39.87], [-6.2, 2.83, 37.58], [-7.16, 5.51, 37.58], [-6.2, 6.86, 35.28], [-3.36, 6.85, 35.28], [-6.2, 2.83, 32.98], [-7.16, 5.51, 32.98], [-6.13, 6.76, 30.64], [-3.32, 6.88, 30.67], [-6.25, 3.11, 29.2], [-6.86, 5.61, 28.14]], "relaxed_positions_A": [[-2.0, 4.55, 6.7], [-2.69, 3.0, 7.03], [-2.77, 1.2, 6.9], [-2.75, 5.98, 7.9], [-5.92, 4.13, 7.95], [-4.13, 0.89, 8.18], [-1.53, 0.88, 8.32], [-1.49, 2.74, 8.36], [-1.32, 7.2, 8.22], [-4.22, 2.97, 7.96], [-4.3, 7.17, 8.11], [-2.92, 1.15, 9.52], [-5.63, 0.91, 9.24], [-11.34, 6.99, 9.39], [-2.83, 3.04, 9.67], [-2.84, 4.9, 9.65], [-5.7, 5.12, 9.62], [-5.69, 1.99, 10.9], [-2.85, 7.97, 11.01], [-1.41, 5.06, 10.94], [-4.28, 5.05, 10.93], [-4.44, 6.92, 10.93], [-4.14, 3.14, 10.96], [-1.24, 6.94, 10.95], [-1.56, 3.13, 11.01], [0.0, 5.15, 12.21], [-2.85, 4.93, 12.21], [-2.85, 3.02, 12.37], [0.0, 7.05, 12.37], [-5.7, 0.9, 12.52], [-2.85, 1.12, 12.52], [-2.85, 6.05, 13.79], [0.0, 4.03, 13.79], [-4.28, 1.01, 13.79], [-1.43, 1.01, 13.79], [-1.58, 2.91, 13.79], [-1.27, 7.16, 13.79], [-4.12, 2.91, 13.79], [-4.43, 7.16, 13.79], [-2.85, 1.12, 15.06], [0.0, 0.9, 15.06], [-5.7, 7.05, 15.22], [-2.85, 3.02, 15.22], [-2.85, 4.93, 15.37], [0.0, 5.15, 15.37], [0.0, 2.02, 16.64], [-2.85, 0.0, 16.64], [-1.43, 5.04, 16.64], [-4.28, 5.04, 16.64], [-4.43, 6.95, 16.64], [-4.12, 3.13, 16.64], [-1.27, 6.95, 16.64], [-1.58, 3.13, 16.64], [-5.7, 5.15, 17.91], [-2.85, 4.93, 17.91], [-2.85, 3.02, 18.07], [-5.7, 7.05, 18.07], [0.0, 0.9, 18.22], [-2.85, 1.12, 18.22], [-2.85, 6.05, 19.49], [-5.7, 4.03, 19.49], [-4.28, 1.01, 19.49], [-1.43, 1.01, 19.49], [-1.58, 2.91, 19.49], [-1.27, 7.16, 19.49], [-4.12, 2.91, 19.49], [-4.43, 7.16, 19.49], [-2.85, 1.12, 20.77], [-5.7, 0.9, 20.77], [-5.7, 7.05, 20.92], [-2.85, 3.02, 20.92], [-2.85, 4.93, 21.07], [-5.7, 5.15, 21.07], [-5.7, 1.97, 22.41], [-2.85, 7.98, 22.28], [-1.41, 5.05, 22.36], [-4.27, 5.04, 22.35], [-4.46, 6.95, 22.37], [-4.14, 3.13, 22.35], [-1.26, 6.92, 22.32], [-1.58, 3.14, 22.31], [-5.69, 5.1, 23.65], [-2.85, 4.92, 23.63], [-2.82, 3.04, 23.7], [-5.68, 6.94, 23.91], [-5.72, 1.08, 24.25], [-2.91, 1.14, 23.78], [-2.72, 6.01, 25.33], [-5.68, 3.98, 25.2], [-4.11, 0.88, 25.11], [-1.49, 0.89, 24.95], [-1.45, 2.71, 25.04], [-1.3, 7.22, 25.06], [-4.05, 2.95, 25.25], [-4.33, 7.17, 25.13], [-2.77, 1.06, 26.4], [-2.63, 3.1, 26.41], [-1.87, 4.69, 26.49], [-7.7, 4.55, 6.7], [-8.39, 3.0, 7.03], [-8.47, 1.2, 6.9], [-8.45, 5.98, 7.9], [-0.22, 4.13, 7.95], [-9.83, 0.89, 8.18], [-7.24, 0.88, 8.32], [-7.19, 2.74, 8.36], [-7.02, 7.2, 8.22], [-9.93, 2.97, 7.96], [-10.0, 7.17, 8.11], [-8.62, 1.15, 9.52], [-11.33, 0.91, 9.24], [-5.64, 6.99, 9.39], [-8.53, 3.04, 9.67], [-8.54, 4.9, 9.65], [-11.4, 5.12, 9.62], [-11.39, 1.99, 10.9], [-8.55, 7.97, 11.01], [-7.11, 5.06, 10.94], [-9.98, 5.05, 10.93], [-10.14, 6.92, 10.93], [-9.84, 3.14, 10.96], [-6.94, 6.94, 10.95], [-7.26, 3.13, 11.01], [-5.7, 5.15, 12.21], [-8.55, 4.93, 12.21], [-8.55, 3.02, 12.37], [-5.7, 7.05, 12.37], [0.0, 0.9, 12.52], [-8.55, 1.12, 12.52], [-8.55, 6.05, 13.79], [-5.7, 4.03, 13.79], [-9.98, 1.01, 13.79], [-7.13, 1.01, 13.79], [-7.28, 2.91, 13.79], [-6.97, 7.16, 13.79], [-9.82, 2.91, 13.79], [-10.13, 7.16, 13.79], [-8.55, 1.12, 15.06], [-5.7, 0.9, 15.06], [0.0, 7.05, 15.22], [-8.55, 3.02, 15.22], [-8.55, 4.93, 15.37], [-5.7, 5.15, 15.37], [-5.7, 2.02, 16.64], [-8.55, 0.0, 16.64], [-7.13, 5.04, 16.64], [-9.98, 5.04, 16.64], [-10.13, 6.95, 16.64], [-9.82, 3.13, 16.64], [-6.97, 6.95, 16.64], [-7.28, 3.13, 16.64], [0.0, 5.15, 17.91], [-8.55, 4.93, 17.91], [-8.55, 3.02, 18.07], [0.0, 7.05, 18.07], [-5.7, 0.9, 18.22], [-8.55, 1.12, 18.22], [-8.55, 6.05, 19.49], [0.0, 4.03, 19.49], [-9.98, 1.01, 19.49], [-7.13, 1.01, 19.49], [-7.28, 2.91, 19.49], [-6.97, 7.16, 19.49], [-9.82, 2.91, 19.49], [-10.13, 7.16, 19.49], [-8.55, 1.12, 20.77], [0.0, 0.9, 20.77], [0.0, 7.05, 20.92], [-8.55, 3.02, 20.92], [-8.55, 4.93, 21.07], [0.0, 5.15, 21.07], [-11.4, 2.03, 22.35], [-8.55, 8.0, 22.3], [-7.13, 5.06, 22.34], [-9.99, 5.05, 22.34], [-10.14, 6.93, 22.32], [-9.82, 3.14, 22.29], [-6.94, 6.95, 22.37], [-7.26, 3.14, 22.35], [-11.4, 5.11, 23.66], [-8.58, 4.94, 23.6], [-8.58, 3.07, 23.68], [-11.37, 6.99, 23.84], [-11.38, 0.86, 23.89], [-8.48, 1.18, 23.81], [-8.62, 5.95, 25.3], [-0.11, 4.18, 25.45], [-9.9, 0.92, 25.0], [-7.29, 0.81, 25.11], [-7.41, 3.22, 25.25], [-7.07, 7.13, 25.1], [-10.0, 2.77, 25.0], [-10.0, 7.22, 25.06], [-8.49, 1.25, 26.41], [-8.82, 3.03, 26.31], [-9.63, 4.58, 26.68], [-9.75, 1.87, 48.51], [-7.07, 1.63, 49.32], [-10.04, 5.47, 46.84], [-11.0, 0.08, 46.76], [-10.02, 1.48, 44.49], [-7.18, 1.47, 44.49], [-10.02, 5.51, 42.19], [-10.98, 0.13, 42.19], [-10.02, 1.48, 39.89], [-7.18, 1.47, 39.89], [-10.02, 5.51, 37.59], [-10.98, 0.13, 37.59], [-10.02, 1.48, 35.3], [-7.18, 1.47, 35.3], [-10.02, 5.51, 33.0], [-10.98, 0.13, 33.0], [-10.25, 1.41, 30.56], [-7.4, 1.26, 30.88], [-9.74, 5.77, 28.49], [-10.95, 0.29, 28.05], [-2.15, 4.56, 48.51], [-10.87, 4.32, 49.32], [-2.44, 0.09, 46.84], [-3.4, 2.77, 46.76], [-2.42, 4.17, 44.49], [-10.98, 4.16, 44.49], [-2.42, 0.13, 42.19], [-3.38, 2.81, 42.19], [-2.42, 4.17, 39.89], [-10.98, 4.16, 39.89], [-2.42, 0.13, 37.59], [-3.38, 2.81, 37.59], [-2.42, 4.17, 35.3], [-10.98, 4.16, 35.3], [-2.42, 0.13, 33.0], [-3.38, 2.81, 33.0], [-2.28, 4.29, 30.86], [-10.87, 4.2, 30.62], [-2.3, 0.35, 28.53], [-3.56, 2.82, 28.89], [-5.95, 7.24, 48.51], [-3.27, 7.01, 49.32], [-6.24, 2.78, 46.84], [-7.2, 5.46, 46.76], [-6.22, 6.85, 44.49], [-3.38, 6.84, 44.49], [-6.22, 2.82, 42.19], [-7.18, 5.5, 42.19], [-6.22, 6.85, 39.89], [-3.38, 6.84, 39.89], [-6.22, 2.82, 37.59], [-7.18, 5.5, 37.59], [-6.22, 6.85, 35.3], [-3.38, 6.84, 35.3], [-6.22, 2.82, 33.0], [-7.18, 5.5, 33.0], [-6.14, 6.77, 30.69], [-3.34, 6.87, 30.68], [-6.29, 3.12, 29.21], [-6.87, 5.64, 28.2]], "largest_force_eV_per_A": 0.055}, "notes_on_the_results": {"warnings": ["MgAl₂O₄'s bare levels, and so the dipole, are those of its partly filled plane, and may be far from a real surface's. So may the line-up, where the crystals hardly bond.", "r²SCAN inverts InSb's bands, at least with spin–orbit coupling, so its shifts are those of its p and s levels at Γ, which were told apart once beforehand. Its edges are less sure for that."]}, "run_times": ["structure search with the learned potential PET-MAD and D3 (256 atoms): 1,000 s on 16 vCPUs (AMD EPYC).", "r²SCAN+rVV10 potentials and edges of a bulk crystal in our DFT code, 2 runs (2 to 14 atoms): 4 to 5 s each on 16 vCPUs (AMD EPYC).", "HSE06 band edges of a bulk crystal in our DFT code, 2 runs (2 to 14 atoms): 6 to 11 s each on 16 vCPUs (AMD EPYC, Intel Xeon).", "r²SCAN+rVV10 relaxation of a slab in our DFT code, 3 runs (60 to 256 atoms): 39 to 549 s each on 16 vCPUs (Intel Xeon).", "r²SCAN+rVV10 single point of a slab in our DFT code, 3 runs (60 to 256 atoms): 35 to 527 s each on 16 vCPUs (AMD EPYC, Intel Xeon)."]}